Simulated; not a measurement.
{"subject": "a clean grain boundary", "material": "Si (diamond)", "boundary": "Σ19 (532)[-111] symmetric tilt boundary", "method": "Plane-wave PAW DFT in our DFT code, at 0 K, without vibrations or spin–orbit coupling. The cell is a periodic bicrystal of 140 atoms, with two equivalent boundaries about 16 Å apart. r²SCAN relaxed its atoms (to 0.01 eV/Å, from a shaken start in place of the program's test for saddles) and its third vector, with the other two held at r²SCAN's bulk lattice. The boundary's energy is the bicrystal's excess over the perfect crystal, on the same k-points in the plane. The work of separation is the energy to part one boundary into two faces in the same repeat, so it has no plastic work and no larger reconstruction. The faces are as the cut leaves them, and may keep part of the boundary. r²SCAN relaxed the faces on a coarser mesh, and their energy is on the bicrystal's. The values in HSE06 and PBEsol are single points on r²SCAN's structures, scaled evenly to each method's own bulk volume. The bicrystal's mesh has 6 k-points (4 in HSE06), a Gaussian smearing of 0.01 eV is extrapolated to none, and the smooth cutoff's middle is 450 eV in r²SCAN, 300 eV in HSE06 and 450 eV in PBEsol. The search for lower electronic states was on for these energies.", "search": "Potentials only proposed the structures. 5,027 trials, many with annealing, varied the grains' slide and the boundary's number of atoms, in one coincidence cell alone. Most ran on Tersoff's and Kumagai's potentials for silicon, scaled to this lattice, and the learned potential PET-MAD ranked the best. The first two searches, which were independent, did not end on the same energy. r²SCAN relaxed 3 candidates, and this is the lowest that ended soundly, or the simplest within 0.003 J/m² plus 0.7% of it. The cut is the weakest that the potential found among 100 flat and wavy ones, with the two weakest compared in r²SCAN.", "lab_check": "Our energies of semiconductors' boundaries have no lab check, as we found no usable measurement in Si or Ge.", "our_tests": "These are of samples from all our crystals. Of 62 boundaries searched again, about three times as long and from other seeds, 4 fell by 3 to 5% in energy and no other by over 1%. In 30, grains 1.7 times as thick changed the energy by 1.3% on average (at most 6.5%), and the excess volume by 0.03 Å (10% of its mean). Relaxing 13 again, with no symmetry and the program's own tolerances and test for saddles, left 12 within 0.5%, while one grain of the other transformed. On six, VASP's r²SCAN was within 3% of our DFT code's in the work of separation, and in the energy within 4%, or 0.003 J/m² for a twin of 0.02.", "doubts": ["Its work of separation is an upper bound, as a larger repeat or a further search may find a weaker cut."], "geometry": {"relation": "The upper grain is the lower one turned by 180° about the boundary's normal.", "disorientation_deg": 46.8, "lower_grain's_directions": {"x": "[-111]", "y": "[1-78]"}, "r²SCAN_lattice_constants_A": [5.444, 5.444, 5.444], "in_series": ["symmetric tilt about [-111], at 46.8° (the tilt angle, which is 0° on (110))"]}, "boundary_energy_J_m2": {"r²SCAN": 0.885, "HSE06": 0.875, "PBEsol": 0.748}, "work_of_separation_J_m2": {"r²SCAN": 2.46, "HSE06": 2.47, "PBEsol": 2.35}, "agreement": "The methods agree on the sign of the boundary's energy, and span 15% of r²SCAN's value. The methods agree on the sign of the work of separation, and span 5% of r²SCAN's value.", "r²SCAN_plain_faces": {"about": "r²SCAN relaxed the perfect crystal's slab, 14 Å thick or more and in its smallest repeat, at the flat cut on this plane that the potential found weakest. Where the grains' planes differ, it's the mean of their two slabs. The work to those faces is the work of that cleaving less the boundary's energy.", "work_of_cleaving_the_perfect_crystal_J_m2": 3.32, "work_of_separation_to_those_faces_J_m2": 2.44}, "r²SCAN_form": {"about": "A bond joins atoms within 2.95 Å. An atom is disturbed if its nearest shells, of twelve or more atoms, lie, as a root mean square, over a tenth of the shortest bond from their places in either grain. A hole's radius is the distance from its middle to the nearest nucleus. Counts are for one boundary.", "excess_volume_A3_per_A2": 0.13, "repeat_in_coincidence_cells": 1, "repeat's_area_A2": 91.4, "the_boundary's_plane_is": "a glide plane", "disturbed_atoms_per_nm2": 39.4, "net_bonds_missing_per_nm2": 0.0, "bonds_cut_in_separation_per_nm2": 8.8, "shortest_distances_A": {"bicrystal": {"Si–Si": 2.28}, "bulk": {"Si–Si": 2.36}}, "roomiest_hole's_radius_A": {"bicrystal": 2.77, "bulk": 2.36}}, "r²SCAN_sites": {"about": "The 12 most disturbed of the boundary's unlike sites, and then the bulk's.", "columns": ["element", "height_over_the_boundary_A", "in_each_repeat", "bonds", "shortest_bond_A", "mean_bond_A", "voronoi_volume_A3"], "rows": [["Si", 0.83, 2, 4, 2.32, 2.39, 21.1], ["Si", 0.82, 2, 4, 2.28, 2.37, 19.1], ["Si", 0.88, 2, 4, 2.34, 2.37, 21.5], ["Si", 0.84, 2, 4, 2.36, 2.42, 23.2], ["Si", 0.3, 2, 4, 2.32, 2.35, 20.5], ["Si", 1.26, 2, 4, 2.32, 2.35, 19.8], ["Si", 1.4, 2, 4, 2.33, 2.4, 21.6], ["Si", 2.04, 2, 4, 2.35, 2.37, 21.3], ["Si", 1.6, 2, 4, 2.33, 2.36, 19.9], ["Si", 2.27, 2, 4, 2.29, 2.35, 19.2], ["Si", 2.92, 2, 4, 2.35, 2.36, 21.1], ["Si", 2.75, 2, 4, 2.28, 2.32, 19.4], ["Si", "bulk", null, 4, 2.36, 2.36, 20.2]]}, "band_edges_eV": {"about": "The bicrystal's levels are of its sampled k-points alone, which can miss their extremes by tenths of an eV, and a level within about 0.05 eV of an edge can't be told from it. The grains' edges are the perfect crystal's, aligned by the potentials at the atoms in their middles, and where the grains differ, the edge nearer to midgap is taken, and their offset alone narrows the cell's gap. A level beyond its edge, or a gap wider than the crystal's, comes from that sampling or the thin grains, and means only that no level was found in the gap there.", "r²SCAN": {"gap": 1.1, "the_perfect_crystal's_gap": 0.8, "highest_filled_level_over_the_valence_edge": -0.11, "lowest_empty_level_over_the_conduction_edge": 0.19}, "HSE06": {"gap": 1.46, "the_perfect_crystal's_gap": 1.14, "highest_filled_level_over_the_valence_edge": -0.11, "lowest_empty_level_over_the_conduction_edge": 0.22}, "PBEsol": {"gap": 0.79, "the_perfect_crystal's_gap": 0.5, "highest_filled_level_over_the_valence_edge": -0.11, "lowest_empty_level_over_the_conduction_edge": 0.19}}, "r²SCAN_other_forms": [{"repeat_in_coincidence_cells": 1, "boundary_energy_J_m2": 0.914, "excess_volume_A3_per_A2": 0.18}, {"repeat_in_coincidence_cells": 1, "boundary_energy_J_m2": 0.915, "excess_volume_A3_per_A2": 0.11}], "r²SCAN_structure": {"about": "The relaxed bicrystal, in Cartesian Å. One boundary lies at z = 15.59, and the other at about 0.", "cell": [[9.43, 0.0, 0.0], [-3.143, 9.688, 0.0], [0.0, 0.0, 31.174]], "atoms": ["Si 1.85 4.24 0.30", "Si 4.11 4.06 0.82", "Si 4.17 1.58 0.83", "Si 1.18 6.45 0.84", "Si 2.01 0.54 0.88", "Si -1.14 6.44 1.26", "Si 8.08 2.58 1.40", "Si 0.98 2.52 1.60", "Si 5.22 8.62 2.04", "Si -1.85 8.48 2.27", "Si 7.45 4.62 2.46", "Si 5.11 4.73 2.75", "Si 5.12 0.97 2.92", "Si 7.46 0.91 2.94", "Si 1.97 6.79 3.14", "Si 4.32 6.84 3.32", "Si 1.92 2.89 3.79", "Si 4.30 2.91 3.97", "Si 1.19 8.80 4.16", "Si -1.14 8.77 4.43", "Si 1.19 5.00 4.58", "Si -1.17 4.93 4.66", "Si 8.25 1.17 5.16", "Si 1.17 1.14 5.20", "Si 5.10 7.04 5.55", "Si -1.97 6.95 5.64", "Si 7.46 3.21 6.03", "Si 5.10 3.18 6.13", "Si 1.98 9.05 6.38", "Si 4.34 9.05 6.48", "Si 1.96 5.25 6.83", "Si 4.31 5.25 6.90", "Si 4.32 1.36 7.37", "Si 1.96 1.39 7.40", "Si 1.18 7.30 7.74", "Si -1.18 7.24 7.85", "Si 1.18 3.46 8.18", "Si 8.25 3.48 8.21", "Si 5.12 9.28 8.69", "Si -1.96 9.28 8.76", "Si 5.09 5.48 9.11", "Si 7.45 5.48 9.20", "Si 7.48 1.66 9.46", "Si 5.11 1.64 9.56", "Si 1.97 7.58 9.95", "Si 4.33 7.49 10.03", "Si 1.97 3.70 10.39", "Si 4.32 3.68 10.42", "Si 1.17 9.60 10.93", "Si -1.19 9.53 11.01", "Si 1.14 5.76 11.16", "Si -1.19 5.73 11.43", "Si 8.27 1.93 11.62", "Si 1.22 1.95 11.79", "Si 5.11 7.70 12.27", "Si -1.97 7.74 12.45", "Si 5.11 3.94 12.64", "Si 7.46 3.87 12.67", "Si 7.46 0.12 12.83", "Si 5.13 0.22 13.13", "Si 1.85 6.05 13.32", "Si 4.21 5.91 13.55", "Si 2.17 2.32 13.98", "Si 4.49 2.26 14.18", "Si 1.14 8.09 14.32", "Si 1.14 4.31 14.71", "Si -1.18 8.08 14.75", "Si -1.02 3.26 14.75", "Si 8.46 0.78 14.77", "Si 1.29 0.60 15.28", "Si 4.43 5.45 15.89", "Si 2.17 5.63 16.40", "Si 2.12 8.10 16.42", "Si 5.10 3.24 16.42", "Si 4.28 9.15 16.46", "Si 7.42 3.25 16.85", "Si -1.79 7.11 16.99", "Si 5.31 7.17 17.19", "Si 1.07 1.07 17.62", "Si 8.14 1.21 17.85", "Si -1.16 5.07 18.05", "Si 1.18 4.96 18.34", "Si 1.17 8.72 18.50", "Si -1.18 8.78 18.53", "Si 4.32 2.90 18.72", "Si 1.97 2.85 18.91", "Si 4.37 6.79 19.38", "Si 1.98 6.77 19.56", "Si 5.10 0.89 19.74", "Si 7.43 0.92 20.02", "Si 5.10 4.69 20.16", "Si 7.45 4.76 20.25", "Si -1.96 8.52 20.75", "Si 5.11 8.54 20.79", "Si 1.18 2.65 21.14", "Si 8.25 2.74 21.22", "Si -1.17 6.48 21.62", "Si 1.19 6.51 21.72", "Si 4.30 0.64 21.97", "Si 1.95 0.64 22.06", "Si 4.33 4.44 22.42", "Si 1.97 4.43 22.48", "Si 1.97 8.33 22.96", "Si 4.33 8.30 22.99", "Si 5.11 2.39 23.32", "Si 7.47 2.45 23.44", "Si 5.10 6.23 23.77", "Si -1.97 6.21 23.80", "Si 1.17 0.41 24.28", "Si 8.25 0.41 24.34", "Si 1.19 4.21 24.70", "Si -1.16 4.21 24.79", "Si -1.19 8.02 25.04", "Si 1.17 8.05 25.14", "Si 4.32 2.11 25.54", "Si 1.96 2.19 25.62", "Si 4.32 5.99 25.97", "Si 1.96 6.01 26.01", "Si 5.12 0.09 26.51", "Si 7.48 0.16 26.60", "Si 5.14 3.92 26.75", "Si 7.47 3.96 27.02", "Si -1.98 7.76 27.20", "Si 5.06 7.74 27.38", "Si 1.18 1.99 27.85", "Si 8.26 1.95 28.04", "Si 1.18 5.75 28.23", "Si -1.17 5.81 28.26", "Si -1.18 9.57 28.42", "Si 1.16 9.47 28.71", "Si 4.44 3.64 28.91", "Si 2.07 3.77 29.14", "Si 4.12 7.37 29.57", "Si 1.79 7.42 29.77", "Si 5.15 1.60 29.91", "Si 5.15 5.38 30.30", "Si 7.47 1.60 30.34", "Si 7.31 6.43 30.34", "Si -2.17 8.90 30.36", "Si 5.00 9.09 30.87"]}, "run_times": ["search for the boundary's low forms, on Tersoff's potential for silicon (in LAMMPS) and the learned potential PET-MAD, 2 runs: 1,389 to 1,866 s each on 16 vCPUs (AMD EPYC).", "search for the boundary's low forms, on Kumagai's potential for silicon (in LAMMPS) and the learned potential PET-MAD, 2 runs: 1,389 to 1,898 s each on 16 vCPUs (AMD EPYC).", "r²SCAN relaxation of the bulk, in our DFT code (2 atoms): 4 s on 16 vCPUs (AMD EPYC).", "r²SCAN relaxation of one form of the boundary, with single points of it and of the perfect crystal, in our DFT code, 3 runs (136 to 140 atoms): 145 to 263 s each on 16 vCPUs (Intel Xeon).", "r²SCAN single points of the bicrystal and the perfect crystal, in our DFT code, 3 runs (136 to 140 atoms): 126 to 247 s each on 16 vCPUs (AMD EPYC, Intel Xeon).", "search for the weakest cut, on the learned potential PET-MAD (140 atoms): 116 s on 16 vCPUs (Intel Xeon).", "r²SCAN relaxation and single point of the cleaved cell, in our DFT code, 3 runs (64 to 140 atoms): 127 to 4,126 s each on 16 vCPUs (Intel Xeon, Intel Xeon 6975P-C, Intel Xeon Platinum 8488C).", "HSE06 relaxation of the bulk, in our DFT code (2 atoms): 17 s on 16 vCPUs (AMD EPYC).", "HSE06 single points of the bicrystal and the perfect crystal, in our DFT code (140 atoms): 32 s on one H100.", "HSE06 single point of the cleaved cell, in our DFT code (140 atoms): 30 s on one H100.", "PBEsol relaxation of the bulk, in our DFT code (2 atoms): 4 s on 16 vCPUs (AMD EPYC).", "PBEsol single points of the bicrystal and the perfect crystal, in our DFT code (140 atoms): 241 s on 16 vCPUs (Intel Xeon).", "PBEsol single point of the cleaved cell, in our DFT code (140 atoms): 275 s on 16 vCPUs (Intel Xeon).", "search for the perfect crystal's weakest flat cut, on the learned potential PET-MAD (64 atoms): 59 s on 8 vCPUs (AMD EPYC)."]}